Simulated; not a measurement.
{"material": "P4₁2₁2 TeO₂(110) on P-3m1 Ag₂BaS₂(0001)", "family": "junctions of semiconductors and insulators", "design": {"substrate": "Ag2BaS2", "film": "TeO2", "fit": 1}, "method": "One abrupt interface between two stoichiometric slabs in vacuum, at 0 K, with the film strained to the substrate. Indices are on the axes of each space group's standard setting. Each crystal was relaxed beforehand in r²SCAN+rVV10 in VASP. The learned potential PET-MAD ranked its faces and endings, and with D3 chose the arrangement, and but for magnetic metals and some other magnets set the film's thinning and inner displacements and each slab's far face, which DFT holds as they are. r²SCAN+rVV10 in our DFT code (PAW, 480 eV, dipole correction) relaxed up to 6 Å on each side of the interface, and the same atoms of each slab alone, for up to three pairs of endings. The values are those of the pair with the highest work of separation less the cost of its two cuts, which is the potential's less what the bare slabs gain in DFT. Band edges are those of the unstrained bulk crystals in HSE06, plus any spin–orbit shift from r²SCAN in VASP, lined up by the atoms' potentials in each slab's middle, and followed to the interface along any field there.", "check_against_measurements": {"summary": "The valence offsets were compared with published measurements on 103 pairs, whatever face was measured, and the conduction offsets on 40, many of them derived from measured gaps. They were 0.91 and 0.93 eV off (root mean square). Half of the valence offsets were within 0.38 eV, but 19 missed by over 1 eV, and the worst by 3.9 eV. Sorted afterwards, those with a face that is said to be made neutral by a partly filled plane, or with a warning of a field, did no better than predicting no change, and those with a gap of over 6 eV were about 1.2 eV off. The work and the dipole are unchecked. About a fifth of the library was added after this comparison: most of its magnets, ordered alloys and semimetals, every crystal of over 24 atoms, and those with Pr, Nd or a noble gas.", "properties": {"valence offset": {"bar": "missed, with a mean error in a change of 0.92 eV, against a bar of 0.35 and 1.76 for predicting no change", "least_change_taken_as_resolved": "0.95 eV"}, "conduction offset": {"bar": "missed, with a mean error in a change of 0.70 eV, against a bar of 0.35 and 1.42 for predicting no change", "least_change_taken_as_resolved": "0.95 eV"}}}, "warnings": ["Nothing tests how far the two crystals would react in time, or whether this interface could be grown. Other faces, endings or oxygen contents can give very different values."], "caution": "Some of these results are doubtful; see the notes after them.", "substrate": {"formula": "Ag2BaS2", "space_group": "P-3m1", "lattice_lengths_A": [4.353, 4.353, 7.203], "face": "(0001)", "cells_in_the_ending": 1, "outer_planes_before_relaxing": "Ag, S at 0.9 Å, Ba at 2.7 Å", "on_the_relaxed_bare_face": "each element's outermost atom lies at a depth of 0.0 Å for Ag, 0.5 Å for S and 2.4 Å for Ba", "hse06_gap_eV": 1.99, "r2scan_rvv10_gap_without_spin_orbit_coupling_eV": 1.36, "spin_orbit_coupling_included": true, "bare_ionisation_energy_eV": 5.6, "bare_electron_affinity_eV": 3.61}, "film": {"formula": "TeO2", "space_group": "P4_12_12", "lattice_lengths_A": [4.776, 4.776, 7.6], "face": "(110)", "cells_in_the_ending": 1, "outer_planes_before_relaxing": "Te₂, O₂ at 0.4 Å, O₂ at 1.3 Å, O₂ at 2.0 Å (the cut goes through a plane of Te₄, and leaves it partly filled, with Te₂)", "on_the_relaxed_bare_face": "each element's outermost atom lies at a depth of 0.0 Å for O and 0.5 Å for Te", "note": "The lattice lengths are the unstrained crystal's, and the bare levels the strained film's.", "hse06_gap_eV": 4.13, "r2scan_rvv10_gap_without_spin_orbit_coupling_eV": 3.46, "spin_orbit_coupling_included": true, "bare_ionisation_energy_eV": 6.13, "bare_electron_affinity_eV": 2.0}, "fit": "2 cells of TeO₂(110) on 6 of Ag₂BaS₂(0001), with [001] along [1-100], in 98.4 Å² and 264 atoms; the film is strained by −0.8% and −3.3% in the plane and −0.5% along its normal", "values": {"valence_offset_eV": -0.88, "conduction_offset_eV": 1.26, "work_of_separation_J_per_m2": 0.37, "shortest_distance_across_A": 2.47, "interface_dipole_eV": -0.35, "alignment": "straddling (type I), with the lower conduction edge in Ag₂BaS₂ and the higher valence edge in Ag₂BaS₂"}, "standard_errors": {}, "definitions": {"valence_offset_eV": "The film's valence edge less the substrate's.", "conduction_offset_eV": "The film's conduction edge less the substrate's.", "work_of_separation_J_per_m2": "The energy to part the interface into two relaxed slabs, with the film still strained.", "shortest_distance_across_A": "The shortest distance between an atom of the substrate and one of the film.", "interface_dipole_eV": "How far joining raises the film's levels against the substrate's, from where a common vacuum level puts them."}, "search": ["the learned potential PET-MAD, with D3's dispersion, relaxed 32 placings of 2 pairs of endings, and has a work of separation of 0.45 J/m² for this one", "Ag₂BaS₂ ends, before relaxing and in one cell of its face, in Ag, S at 0.9 Å, Ba at 2.7 Å", "TeO₂ ends, before relaxing and in one cell of its face, in Te₂, O₂ at 0.4 Å, O₂ at 1.3 Å, O₂ at 2.0 Å (the cut goes through a plane of Te₄, and leaves it partly filled, with Te₂)", "TeO₂ is chiral, and the search may have laid it in either hand"], "other_endings": ["in the same DFT with TeO₂ ending in O, Te₂ at 0.5 Å, O at 0.8 Å, O₂ at 1.7 Å (the cut goes through a plane of TeO₂, and leaves it partly filled, with O), which ranks 0.04 J/m² behind: valence offset −0.96 eV, conduction offset +1.18 eV, dipole −0.02 eV and work of separation 0.41 J/m², with a bare ionisation energy of 6.55 eV for TeO₂ and O–Ag nearest across (its joined cell's furthest atom, of O, moved 1.12 Å)"], "bonding": "shortest distance across 2.47 Å (O–Ag, the film's atom first); contacts within 1.17 times their covalent radii and 0.7 Å of both atoms' shortest: O–Ag 1.0 per nm² at 2.47 Å, Te–Ag 3.0 per nm² at 2.97–3.26 Å", "structure": {"cell_A": [[0.0, 7.539, 0.0], [-13.058, 0.0, 0.0], [0.0, 0.0, 64.0]], "symbols": "Ag S Ba S Ag Ag S Ba S Ag Ag S Ba S Ag Ag S Ba S Ag Ag S Ba S Ag Ag S Ba S Ag Ag S Ba S Ag Ag S Ba S Ag Ag S Ba S Ag Ag S Ba S Ag Ag S Ba S Ag Ag S Ba S Ag Ag S Ba S Ag Ag S Ba S Ag Ag S Ba S Ag Ag S Ba S Ag Ag S Ba S Ag Ag S Ba S Ag Ag S Ba S Ag Ag S Ba S Ag Ag S Ba S Ag Ag S Ba S Ag Ag S Ba S Ag Ag S Ba S Ag Te Te O O O O O O O O Te Te Te Te O O O O O O O O Te Te Te Te O O O O O O O O Te Te Te Te O O O O O O O O Te Te Te Te O O O O O O O O Te Te Te Te O O O O O O O O Te Te Te Te O O O O O O O O Te Te Te Te O O O O O O O O Te Te Te Te O O O O O O O O Te Te Te Te O O O O O O O O Te Te Te Te O O O O O O O O Te Te Te Te O O O O O O O O Te Te", "substrate_atoms": 120, "positions_from_the_learned_potential_A": [[-6.53, 1.26, 7.25], [-8.7, 2.51, 7.72], [-8.7, 0.0, 9.65], [-6.53, 1.26, 11.49], [-8.71, 2.51, 12.38], [-6.53, 1.26, 14.16], [-8.71, 2.51, 15.03], [-8.71, -0.0, 16.87], [-6.53, 1.26, 18.71], [-8.71, 2.51, 19.58], [-6.53, 1.26, 21.36], [-8.71, 2.51, 22.23], [-8.71, -0.0, 24.07], [-6.53, 1.26, 25.92], [-8.71, 2.51, 26.78], [-6.53, 1.26, 28.56], [-8.7, 2.52, 29.44], [-8.69, 7.52, 31.25], [-6.52, 1.27, 33.12], [-8.69, 2.52, 33.76], [-8.7, 5.02, 7.25], [-10.88, 6.28, 7.72], [-10.88, 3.77, 9.65], [-8.7, 5.02, 11.49], [-10.88, 6.28, 12.38], [-8.71, 5.03, 14.16], [-10.88, 6.28, 15.03], [-10.88, 3.77, 16.87], [-8.71, 5.03, 18.71], [-10.88, 6.28, 19.58], [-8.71, 5.03, 21.36], [-10.88, 6.28, 22.23], [-10.88, 3.77, 24.07], [-8.71, 5.03, 25.92], [-10.88, 6.28, 26.78], [-8.71, 5.03, 28.56], [-10.9, 6.29, 29.44], [-10.9, 3.77, 31.27], [-8.73, 4.99, 33.16], [-10.87, 6.23, 33.73], [-2.17, 1.26, 7.25], [-4.35, 2.51, 7.72], [-4.35, 0.0, 9.65], [-2.17, 1.26, 11.49], [-4.35, 2.51, 12.38], [-2.18, 1.26, 14.16], [-4.35, 2.51, 15.03], [-4.35, -0.0, 16.87], [-2.18, 1.26, 18.71], [-4.35, 2.51, 19.58], [-2.18, 1.26, 21.36], [-4.35, 2.51, 22.23], [-4.35, -0.0, 24.07], [-2.18, 1.26, 25.92], [-4.35, 2.51, 26.78], [-2.18, 1.26, 28.56], [-4.35, 2.51, 29.45], [-4.35, 7.51, 31.3], [-2.24, 1.27, 33.17], [-4.39, 2.56, 33.75], [-4.35, 5.02, 7.25], [-6.53, 6.28, 7.72], [-6.53, 3.77, 9.65], [-4.35, 5.02, 11.49], [-6.53, 6.28, 12.38], [-4.35, 5.03, 14.16], [-6.53, 6.28, 15.03], [-6.53, 3.77, 16.87], [-4.35, 5.03, 18.71], [-6.53, 6.28, 19.58], [-4.35, 5.03, 21.36], [-6.53, 6.28, 22.23], [-6.53, 3.77, 24.07], [-4.35, 5.03, 25.92], [-6.53, 6.28, 26.78], [-4.35, 5.03, 28.56], [-6.52, 6.28, 29.42], [-6.52, 3.8, 31.28], [-4.36, 5.04, 33.24], [-6.62, 6.27, 33.81], [-10.88, 1.26, 7.25], [-13.06, 2.51, 7.72], [-13.06, 0.0, 9.65], [-10.88, 1.26, 11.49], [0.0, 2.51, 12.38], [-10.88, 1.26, 14.16], [0.0, 2.51, 15.03], [0.0, 0.0, 16.87], [-10.88, 1.26, 18.71], [0.0, 2.51, 19.58], [-10.88, 1.26, 21.36], [0.0, 2.51, 22.23], [0.0, 0.0, 24.07], [-10.88, 1.26, 25.92], [0.0, 2.51, 26.78], [-10.88, 1.26, 28.56], [-0.01, 2.5, 29.45], [-0.03, 7.53, 31.33], [-10.82, 1.24, 33.11], [-12.96, 2.52, 33.8], [-13.06, 5.02, 7.25], [-2.17, 6.28, 7.72], [-2.17, 3.77, 9.65], [-13.06, 5.02, 11.49], [-2.18, 6.28, 12.38], [0.0, 5.03, 14.16], [-2.18, 6.28, 15.03], [-2.18, 3.77, 16.87], [0.0, 5.03, 18.71], [-2.18, 6.28, 19.58], [0.0, 5.03, 21.36], [-2.18, 6.28, 22.23], [-2.18, 3.77, 24.07], [0.0, 5.03, 25.92], [-2.18, 6.28, 26.78], [0.0, 5.03, 28.56], [-2.17, 6.28, 29.44], [-2.18, 3.79, 31.34], [-0.0, 5.0, 33.22], [-2.12, 6.26, 33.94], [-1.47, 5.0, 56.15], [-11.48, 3.41, 56.18], [-0.54, 3.37, 55.9], [-3.02, 4.14, 56.75], [-11.58, 4.93, 55.07], [-4.45, 2.07, 54.99], [-1.16, 0.75, 54.25], [-1.99, 5.37, 54.36], [-12.69, 6.4, 53.2], [-3.65, 7.34, 53.59], [-1.64, 6.95, 53.09], [-11.48, 4.98, 52.94], [-4.85, 1.16, 53.03], [-1.65, 2.92, 52.86], [-3.6, 2.47, 52.4], [-12.65, 3.49, 52.81], [-1.93, 4.34, 51.61], [-1.16, 1.54, 51.63], [-4.51, 0.5, 51.02], [-11.87, 5.23, 50.88], [-2.92, 6.2, 50.02], [-0.39, 7.21, 50.01], [-11.45, 6.7, 49.74], [-1.69, 4.82, 49.6], [-1.62, 1.05, 49.6], [-11.45, 2.93, 49.46], [-0.4, 2.44, 49.18], [-2.92, 3.43, 49.18], [-11.88, 4.33, 48.26], [-4.48, 1.54, 48.26], [-1.22, 0.56, 47.58], [-2.1, 5.31, 47.58], [-12.71, 6.2, 46.66], [-3.66, 7.21, 46.65], [-1.65, 6.7, 46.38], [-11.48, 4.82, 46.24], [-4.89, 1.05, 46.24], [-1.66, 2.93, 46.1], [-3.66, 2.44, 45.82], [-12.71, 3.43, 45.82], [-2.08, 4.33, 44.9], [-1.22, 1.54, 44.9], [-4.48, 0.56, 44.22], [-11.89, 5.31, 44.22], [-2.92, 6.2, 43.3], [-0.39, 7.21, 43.29], [-11.45, 6.7, 43.02], [-1.69, 4.82, 42.88], [-1.62, 1.05, 42.88], [-11.45, 2.93, 42.74], [-0.4, 2.44, 42.46], [-2.92, 3.43, 42.47], [-11.85, 4.26, 41.44], [-4.52, 1.44, 41.6], [-1.38, 0.59, 40.86], [-2.15, 5.32, 40.86], [-12.77, 6.24, 40.18], [-3.69, 7.23, 39.7], [-1.63, 6.7, 39.63], [-11.53, 4.97, 39.47], [-4.86, 1.17, 39.55], [-1.63, 3.17, 39.42], [-3.64, 2.59, 39.32], [-12.71, 3.62, 38.87], [-2.16, 4.46, 38.22], [-1.33, 1.59, 38.17], [-4.64, 1.05, 37.4], [-12.08, 6.09, 37.58], [-2.55, 7.23, 36.34], [-0.22, 1.0, 35.69], [-11.49, 7.34, 36.35], [-1.91, 1.5, 36.34], [-8.0, 5.0, 56.15], [-4.95, 3.41, 56.18], [-7.07, 3.37, 55.9], [-9.54, 4.14, 56.75], [-5.05, 4.93, 55.07], [-10.98, 2.07, 54.99], [-7.68, 0.75, 54.25], [-8.52, 5.37, 54.36], [-6.16, 6.4, 53.2], [-10.18, 7.34, 53.59], [-8.17, 6.95, 53.09], [-4.96, 4.98, 52.94], [-11.38, 1.16, 53.03], [-8.18, 2.92, 52.86], [-10.13, 2.47, 52.4], [-6.12, 3.49, 52.81], [-8.46, 4.34, 51.61], [-7.69, 1.54, 51.63], [-11.04, 0.5, 51.02], [-5.34, 5.23, 50.88], [-9.45, 6.2, 50.02], [-6.92, 7.21, 50.01], [-4.92, 6.7, 49.74], [-8.22, 4.82, 49.6], [-8.15, 1.05, 49.6], [-4.92, 2.93, 49.46], [-6.93, 2.44, 49.18], [-9.45, 3.43, 49.18], [-5.35, 4.33, 48.26], [-11.01, 1.54, 48.26], [-7.75, 0.56, 47.58], [-8.63, 5.31, 47.58], [-6.18, 6.2, 46.66], [-10.19, 7.21, 46.65], [-8.18, 6.7, 46.38], [-4.96, 4.82, 46.24], [-11.42, 1.05, 46.24], [-8.19, 2.93, 46.1], [-10.19, 2.44, 45.82], [-6.18, 3.43, 45.82], [-8.61, 4.33, 44.9], [-7.75, 1.54, 44.9], [-11.01, 0.56, 44.22], [-5.36, 5.31, 44.22], [-9.45, 6.2, 43.3], [-6.92, 7.21, 43.29], [-4.92, 6.7, 43.02], [-8.22, 4.82, 42.88], [-8.15, 1.05, 42.88], [-4.92, 2.93, 42.74], [-6.93, 2.44, 42.46], [-9.45, 3.43, 42.47], [-5.35, 4.25, 41.45], [-11.05, 1.44, 41.62], [-7.83, 0.54, 40.86], [-8.63, 5.3, 40.83], [-6.19, 6.22, 39.86], [-10.24, 7.3, 39.69], [-8.17, 6.69, 39.6], [-4.91, 4.86, 39.41], [-11.38, 1.26, 39.54], [-8.15, 3.19, 39.35], [-10.17, 2.7, 39.4], [-6.13, 3.53, 38.82], [-8.63, 4.51, 38.19], [-7.9, 1.55, 38.1], [-11.16, 1.31, 37.43], [-4.89, 5.6, 37.36], [-9.43, 7.05, 36.56], [-6.86, 7.3, 36.18], [-4.7, 7.08, 36.27], [-8.26, 0.99, 36.32]], "relaxed_positions_A": [[-6.53, 1.26, 7.25], [-8.7, 2.51, 7.72], [-8.7, 0.0, 9.65], [-6.53, 1.26, 11.49], [-8.71, 2.51, 12.38], [-6.53, 1.26, 14.16], [-8.71, 2.51, 15.03], [-8.71, 0.0, 16.87], [-6.53, 1.26, 18.71], [-8.71, 2.51, 19.58], [-6.53, 1.26, 21.36], [-8.71, 2.51, 22.23], [-8.71, 0.0, 24.07], [-6.53, 1.26, 25.92], [-8.71, 2.51, 26.78], [-6.53, 1.26, 28.56], [-8.71, 2.52, 29.43], [-8.69, 7.53, 31.24], [-6.54, 1.27, 33.15], [-8.72, 2.55, 33.7], [-8.7, 5.02, 7.25], [-10.88, 6.28, 7.72], [-10.88, 3.77, 9.65], [-8.7, 5.02, 11.49], [-10.88, 6.28, 12.38], [-8.71, 5.03, 14.16], [-10.88, 6.28, 15.03], [-10.88, 3.77, 16.87], [-8.71, 5.03, 18.71], [-10.88, 6.28, 19.58], [-8.71, 5.03, 21.36], [-10.88, 6.28, 22.23], [-10.88, 3.77, 24.07], [-8.71, 5.03, 25.92], [-10.88, 6.28, 26.78], [-8.71, 5.03, 28.56], [-10.9, 6.29, 29.44], [-10.91, 3.76, 31.24], [-8.72, 5.01, 33.15], [-10.87, 6.2, 33.68], [-2.17, 1.26, 7.25], [-4.35, 2.51, 7.72], [-4.35, 0.0, 9.65], [-2.17, 1.26, 11.49], [-4.35, 2.51, 12.38], [-2.18, 1.26, 14.16], [-4.35, 2.51, 15.03], [-4.35, 0.0, 16.87], [-2.18, 1.26, 18.71], [-4.35, 2.51, 19.58], [-2.18, 1.26, 21.36], [-4.35, 2.51, 22.23], [-4.35, 0.0, 24.07], [-2.18, 1.26, 25.92], [-4.35, 2.51, 26.78], [-2.18, 1.26, 28.56], [-4.35, 2.51, 29.44], [-4.36, 7.52, 31.3], [-2.25, 1.28, 33.19], [-4.42, 2.55, 33.72], [-4.35, 5.02, 7.25], [-6.53, 6.28, 7.72], [-6.53, 3.77, 9.65], [-4.35, 5.02, 11.49], [-6.53, 6.28, 12.38], [-4.35, 5.03, 14.16], [-6.53, 6.28, 15.03], [-6.53, 3.77, 16.87], [-4.35, 5.03, 18.71], [-6.53, 6.28, 19.58], [-4.35, 5.03, 21.36], [-6.53, 6.28, 22.23], [-6.53, 3.77, 24.07], [-4.35, 5.03, 25.92], [-6.53, 6.28, 26.78], [-4.35, 5.03, 28.56], [-6.52, 6.28, 29.41], [-6.52, 3.79, 31.26], [-4.37, 5.04, 33.26], [-6.62, 6.24, 33.81], [-10.88, 1.26, 7.25], [-13.06, 2.51, 7.72], [-13.06, 0.0, 9.65], [-10.88, 1.26, 11.49], [0.0, 2.51, 12.38], [-10.88, 1.26, 14.16], [0.0, 2.51, 15.03], [0.0, 0.0, 16.87], [-10.88, 1.26, 18.71], [0.0, 2.51, 19.58], [-10.88, 1.26, 21.36], [0.0, 2.51, 22.23], [0.0, 0.0, 24.07], [-10.88, 1.26, 25.92], [0.0, 2.51, 26.78], [-10.88, 1.26, 28.56], [-0.02, 2.5, 29.44], [-0.03, 7.54, 31.32], [-10.83, 1.24, 33.13], [-12.93, 2.55, 33.83], [-13.06, 5.02, 7.25], [-2.17, 6.28, 7.72], [-2.17, 3.77, 9.65], [-13.06, 5.02, 11.49], [-2.18, 6.28, 12.38], [0.0, 5.03, 14.16], [-2.18, 6.28, 15.03], [-2.18, 3.77, 16.87], [0.0, 5.03, 18.71], [-2.18, 6.28, 19.58], [0.0, 5.03, 21.36], [-2.18, 6.28, 22.23], [-2.18, 3.77, 24.07], [0.0, 5.03, 25.92], [-2.18, 6.28, 26.78], [0.0, 5.03, 28.56], [-2.18, 6.28, 29.44], [-2.18, 3.79, 31.32], [-0.02, 5.01, 33.25], [-2.15, 6.26, 33.92], [-1.47, 5.0, 56.15], [-11.48, 3.4, 56.17], [-0.54, 3.37, 55.89], [-3.01, 4.13, 56.75], [-11.58, 4.92, 55.07], [-4.45, 2.06, 54.98], [-1.15, 0.74, 54.25], [-1.98, 5.36, 54.35], [-12.69, 6.4, 53.19], [-3.64, 7.34, 53.59], [-1.64, 6.95, 53.09], [-11.48, 4.97, 52.94], [-4.84, 1.15, 53.03], [-1.65, 2.92, 52.86], [-3.6, 2.46, 52.4], [-12.64, 3.49, 52.81], [-1.93, 4.33, 51.61], [-1.15, 1.54, 51.63], [-4.51, 0.49, 51.02], [-11.87, 5.22, 50.88], [-2.91, 6.19, 50.02], [-0.39, 7.2, 50.01], [-11.44, 6.7, 49.74], [-1.69, 4.81, 49.6], [-1.62, 1.04, 49.59], [-11.45, 2.92, 49.46], [-0.4, 2.43, 49.18], [-2.91, 3.42, 49.18], [-11.87, 4.32, 48.26], [-4.48, 1.53, 48.26], [-1.22, 0.55, 47.58], [-2.1, 5.3, 47.58], [-12.71, 6.19, 46.66], [-3.65, 7.2, 46.65], [-1.65, 6.7, 46.38], [-11.48, 4.81, 46.24], [-4.88, 1.04, 46.23], [-1.66, 2.92, 46.1], [-3.66, 2.43, 45.82], [-12.71, 3.42, 45.82], [-2.08, 4.32, 44.9], [-1.22, 1.53, 44.9], [-4.48, 0.55, 44.22], [-11.89, 5.3, 44.22], [-2.91, 6.19, 43.3], [-0.39, 7.2, 43.29], [-11.44, 6.7, 43.02], [-1.69, 4.81, 42.88], [-1.62, 1.04, 42.88], [-11.45, 2.92, 42.74], [-0.4, 2.43, 42.46], [-2.91, 3.42, 42.46], [-11.83, 4.26, 41.45], [-4.52, 1.44, 41.6], [-1.37, 0.59, 40.86], [-2.13, 5.32, 40.85], [-12.75, 6.24, 40.14], [-3.68, 7.25, 39.7], [-1.63, 6.7, 39.64], [-11.53, 4.95, 39.48], [-4.84, 1.18, 39.56], [-1.62, 3.17, 39.4], [-3.63, 2.6, 39.32], [-12.69, 3.6, 38.88], [-2.12, 4.44, 38.19], [-1.33, 1.59, 38.18], [-4.65, 1.06, 37.4], [-11.99, 6.01, 37.56], [-2.56, 7.26, 36.37], [-0.23, 1.0, 35.71], [-11.48, 7.32, 36.36], [-1.91, 1.52, 36.35], [-8.0, 5.0, 56.15], [-4.95, 3.4, 56.17], [-7.07, 3.37, 55.89], [-9.54, 4.13, 56.75], [-5.05, 4.92, 55.07], [-10.98, 2.06, 54.98], [-7.68, 0.74, 54.25], [-8.51, 5.36, 54.35], [-6.16, 6.4, 53.19], [-10.17, 7.34, 53.59], [-8.17, 6.95, 53.09], [-4.95, 4.97, 52.94], [-11.37, 1.15, 53.03], [-8.18, 2.92, 52.86], [-10.13, 2.46, 52.4], [-6.12, 3.49, 52.81], [-8.46, 4.33, 51.61], [-7.68, 1.54, 51.63], [-11.04, 0.49, 51.02], [-5.34, 5.22, 50.88], [-9.44, 6.19, 50.02], [-6.92, 7.2, 50.01], [-4.92, 6.7, 49.74], [-8.22, 4.81, 49.6], [-8.15, 1.04, 49.59], [-4.92, 2.92, 49.46], [-6.93, 2.43, 49.18], [-9.44, 3.42, 49.18], [-5.35, 4.32, 48.26], [-11.01, 1.53, 48.26], [-7.75, 0.55, 47.58], [-8.63, 5.3, 47.58], [-6.18, 6.19, 46.66], [-10.18, 7.2, 46.65], [-8.18, 6.7, 46.38], [-4.95, 4.81, 46.24], [-11.41, 1.04, 46.23], [-8.18, 2.92, 46.1], [-10.19, 2.43, 45.82], [-6.18, 3.42, 45.82], [-8.61, 4.32, 44.9], [-7.74, 1.53, 44.9], [-11.01, 0.55, 44.22], [-5.36, 5.3, 44.22], [-9.44, 6.19, 43.3], [-6.92, 7.2, 43.29], [-4.92, 6.7, 43.02], [-8.22, 4.81, 42.88], [-8.15, 1.04, 42.88], [-4.92, 2.92, 42.74], [-6.93, 2.43, 42.46], [-9.44, 3.42, 42.46], [-5.33, 4.25, 41.46], [-11.04, 1.44, 41.63], [-7.84, 0.53, 40.86], [-8.62, 5.29, 40.82], [-6.19, 6.23, 39.86], [-10.23, 7.28, 39.7], [-8.17, 6.69, 39.61], [-4.92, 4.87, 39.41], [-11.37, 1.24, 39.57], [-8.15, 3.18, 39.32], [-10.16, 2.67, 39.41], [-6.12, 3.55, 38.81], [-8.64, 4.46, 38.14], [-7.9, 1.53, 38.11], [-11.17, 1.26, 37.46], [-4.89, 5.63, 37.38], [-9.42, 7.1, 36.46], [-6.84, 7.32, 36.17], [-4.68, 7.09, 36.29], [-8.22, 1.01, 36.31]], "largest_force_eV_per_A": 0.047}, "notes_on_the_results": {"warnings": ["TeO₂'s bare levels, and so the dipole, are those of its partly filled plane, and may be far from a real surface's. So may the line-up, where the crystals hardly bond.", "The joined cell has rearranged, moving an atom of O in TeO₂ by 1.6 Å, and another search could end elsewhere."]}, "run_times": ["structure search with the learned potential PET-MAD and D3 (264 atoms): 720 s on 16 vCPUs (Intel Xeon).", "r²SCAN+rVV10 potentials and edges of a bulk crystal in our DFT code, 2 runs (5 to 12 atoms): 5 to 6 s each on 16 vCPUs (AMD EPYC).", "HSE06 band edges of a bulk crystal in our DFT code, 2 runs (5 to 12 atoms): 7 to 10 s each on 16 vCPUs (AMD EPYC).", "r²SCAN+rVV10 relaxation of a slab in our DFT code, 5 runs (120 to 264 atoms): 49 to 1,706 s each on 16 vCPUs (AMD EPYC, Intel Xeon).", "r²SCAN+rVV10 single point of a slab in our DFT code, 2 runs (264 atoms): 305 to 588 s each on 60 vCPUs (AMD EPYC).", "r²SCAN+rVV10 single point of a slab in our DFT code, 3 runs (120 to 144 atoms): 64 to 123 s each on 16 vCPUs (AMD EPYC)."]}